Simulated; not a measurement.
{"material": "P6₃/mmc BaNiO₃(11-20) on I4/mmm Ca₄Bi₂O(001)", "family": "junctions of semiconductors and insulators", "design": {"substrate": "Ca4Bi2O", "film": "BaNiO3", "fit": 1}, "method": "One abrupt interface between two stoichiometric slabs in vacuum, at 0 K, with the film strained to the substrate. Indices are on the axes of each space group's standard setting. Each crystal was relaxed beforehand in r²SCAN+rVV10 in VASP. The learned potential PET-MAD ranked its faces and endings, and with D3 chose the arrangement, and but for magnetic metals and some other magnets set the film's thinning and inner displacements and each slab's far face, which DFT holds as they are. r²SCAN+rVV10 in our DFT code (PAW, 480 eV, dipole correction) relaxed up to 6 Å on each side of the interface, and the same atoms of each slab alone, for up to three pairs of endings. The values are those of the pair with the highest work of separation less the cost of its two cuts, which is the potential's less what the bare slabs gain in DFT. Band edges are those of the unstrained bulk crystals in HSE06, plus any spin–orbit shift from r²SCAN in VASP, lined up by the atoms' potentials in each slab's middle, and followed to the interface along any field there.", "check_against_measurements": {"summary": "The valence offsets were compared with published measurements on 103 pairs, whatever face was measured, and the conduction offsets on 40, many of them derived from measured gaps. They were 0.91 and 0.93 eV off (root mean square). Half of the valence offsets were within 0.38 eV, but 19 missed by over 1 eV, and the worst by 3.9 eV. Sorted afterwards, those with a face that is said to be made neutral by a partly filled plane, or with a warning of a field, did no better than predicting no change, and those with a gap of over 6 eV were about 1.2 eV off. The work and the dipole are unchecked. About a fifth of the library was added after this comparison: most of its magnets, ordered alloys and semimetals, every crystal of over 24 atoms, and those with Pr, Nd or a noble gas.", "properties": {"valence offset": {"bar": "missed, with a mean error in a change of 0.92 eV, against a bar of 0.35 and 1.76 for predicting no change", "least_change_taken_as_resolved": "0.95 eV"}, "conduction offset": {"bar": "missed, with a mean error in a change of 0.70 eV, against a bar of 0.35 and 1.42 for predicting no change", "least_change_taken_as_resolved": "0.95 eV"}}}, "known_limit": "Our DFT code often warns that a k-mesh, which is shifted off Γ, lacks the crystal's symmetry. For 107 bulk crystals with that warning, the HSE06 gaps were within 0.1 eV of VASP's. Its effect on the slabs is untested.", "warnings": ["Nothing tests how far the two crystals would react in time, or whether this interface could be grown. Other faces, endings or oxygen contents can give very different values."], "caution": "Some of these results are doubtful; see the notes after them.", "substrate": {"formula": "Ca4Bi2O", "space_group": "I4/mmm", "lattice_lengths_A": [4.722, 4.722, 16.466], "face": "(001)", "cells_in_the_ending": 1, "outer_planes_before_relaxing": "Ca, Bi at 0.4 Å, Ca₂O at 2.7 Å", "on_the_relaxed_bare_face": "each element's outermost atom lies at a depth of 0.0 Å for Ca, 0.2 Å for Bi and 2.5 Å for O", "hse06_gap_eV": 0.92, "r2scan_rvv10_gap_without_spin_orbit_coupling_eV": 1.15, "spin_orbit_coupling_included": true, "bare_ionisation_energy_eV": 3.53, "bare_electron_affinity_eV": 2.61}, "film": {"formula": "BaNiO3", "space_group": "P6_3/mmc", "lattice_lengths_A": [5.616, 5.616, 4.764], "face": "(11-20)", "cells_in_the_ending": 1, "outer_planes_before_relaxing": "O₂, Ba₂Ni₂O₂ at 1.2 Å, O₂ at 2.5 Å, O₂ at 2.8 Å", "on_the_relaxed_bare_face": "each element's outermost atom lies at a depth of 0.0 Å for O, 1.2 Å for Ni and 1.3 Å for Ba", "note": "The lattice lengths are the unstrained crystal's, and the bare levels the strained film's.", "hse06_gap_eV": 3.2, "r2scan_rvv10_gap_without_spin_orbit_coupling_eV": 1.62, "spin_orbit_coupling_included": true, "bare_ionisation_energy_eV": 7.19, "bare_electron_affinity_eV": 3.99}, "fit": "1 cell of BaNiO₃(11-20) on 2 of Ca₄Bi₂O(001), with [0001] along [010], in 44.6 Å² and 122 atoms; the film is strained by −0.9% and −2.9% in the plane and +1.5% along its normal", "values": {"valence_offset_eV": -3.01, "conduction_offset_eV": -0.73, "work_of_separation_J_per_m2": 1.27, "shortest_distance_across_A": 2.18, "interface_dipole_eV": 0.65, "alignment": "staggered (type II), with the lower conduction edge in BaNiO₃ and the higher valence edge in Ca₄Bi₂O"}, "standard_errors": {"valence_offset_eV": 0.2, "conduction_offset_eV": 0.2, "interface_dipole_eV": 0.2}, "definitions": {"valence_offset_eV": "The film's valence edge less the substrate's.", "conduction_offset_eV": "The film's conduction edge less the substrate's.", "work_of_separation_J_per_m2": "The energy to part the interface into two relaxed slabs, with the film still strained.", "shortest_distance_across_A": "The shortest distance between an atom of the substrate and one of the film.", "interface_dipole_eV": "How far joining raises the film's levels against the substrate's, from where a common vacuum level puts them.", "standard_errors": "Rough allowances for tied endings, a field in a slab, charge in r²SCAN's bands or a semimetal's gap on the k-mesh. They aren't statistical, and leave out the method's own error."}, "search": ["the learned potential PET-MAD, with D3's dispersion, relaxed 32 placings, and has a work of separation of 1.54 J/m² for this one", "Ca₄Bi₂O ends, before relaxing and in one cell of its face, in Ca, Bi at 0.4 Å, Ca₂O at 2.7 Å", "BaNiO₃ ends, before relaxing and in one cell of its face, in O₂, Ba₂Ni₂O₂ at 1.2 Å, O₂ at 2.5 Å, O₂ at 2.8 Å"], "other_endings": [], "bonding": "shortest distance across 2.18 Å (O–Bi, the film's atom first); contacts within 1.17 times their covalent radii and 0.7 Å of both atoms' shortest: O–Bi 2.2 per nm² at 2.18 Å, O–Ca 11.2 per nm² at 2.22–2.45 Å, Ba–Bi 2.2 per nm² at 3.80 Å", "structure": {"cell_A": [[4.722, 0.0, 0.0], [0.0, 9.444, 0.0], [0.0, 0.0, 60.48]], "symbols": "Ca Bi Ca Ca O Bi Ca Ca Bi Ca Ca O Bi Ca Ca Bi Ca Ca O Bi Ca Ca Bi Ca Ca O Bi Ca Ca Bi Ca Ca O Bi Ca Ca Bi Ca Ca O Bi Ca O O Ba Ba Ni Ni O O O O O O Ba Ba Ni Ni O O O O O O Ba Ba Ni Ni O O O O O O Ba Ba Ni Ni O O O O O O Ba Ba Ni Ni O O O O O O Ba Ba Ni Ni O O O O O O Ba Ba Ni Ni O O O O O O Ba Ba Ni Ni O O O O", "substrate_atoms": 42, "positions_from_the_learned_potential_A": [[4.72, 0.0, 7.36], [2.36, 2.36, 7.51], [2.36, 9.44, 9.89], [4.72, 2.36, 9.89], [4.72, 9.44, 9.82], [2.36, 2.36, 12.21], [0.0, 0.0, 12.58], [2.36, 2.36, 15.44], [0.0, 0.0, 15.81], [0.0, 2.36, 18.12], [2.36, 0.0, 18.12], [2.36, 2.36, 18.12], [0.0, 0.0, 20.44], [2.36, 2.36, 20.81], [0.0, 0.0, 23.67], [2.36, 2.36, 24.04], [2.37, 0.12, 26.34], [0.01, 2.29, 26.47], [0.0, 0.03, 26.0], [2.37, 2.37, 28.88], [0.01, 4.9, 28.83], [4.72, 4.72, 7.36], [2.36, 7.08, 7.51], [2.36, 4.72, 9.89], [4.72, 7.08, 9.89], [4.72, 4.72, 9.82], [2.36, 7.08, 12.21], [0.0, 4.72, 12.58], [2.36, 7.08, 15.44], [0.0, 4.72, 15.81], [0.0, 7.08, 18.12], [2.36, 4.72, 18.12], [2.36, 7.08, 18.12], [0.0, 4.72, 20.44], [2.36, 7.08, 20.81], [0.0, 4.72, 23.67], [2.36, 7.08, 24.04], [2.37, 4.58, 26.27], [0.01, 7.15, 26.18], [0.01, 4.71, 26.32], [2.37, 7.08, 28.24], [0.01, 8.58, 29.7], [2.37, 3.04, 53.12], [0.01, 1.62, 53.12], [2.38, 5.27, 51.84], [0.01, 8.84, 51.84], [3.55, 2.33, 51.93], [1.19, 2.33, 51.93], [0.01, 3.8, 51.89], [2.37, 0.87, 51.89], [0.01, 1.59, 50.62], [2.37, 3.06, 50.63], [2.38, 7.76, 50.46], [0.02, 6.34, 50.47], [2.38, 0.79, 49.08], [0.02, 3.87, 49.08], [3.56, 7.05, 49.19], [1.2, 7.05, 49.19], [0.02, 8.49, 49.17], [2.38, 5.61, 49.18], [0.02, 6.35, 47.93], [2.38, 7.75, 47.93], [2.38, 3.04, 47.5], [0.02, 1.62, 47.5], [2.38, 5.48, 46.24], [0.02, 8.62, 46.24], [3.56, 2.33, 46.24], [1.2, 2.33, 46.24], [0.02, 3.76, 46.24], [2.38, 0.9, 46.24], [0.02, 1.62, 44.98], [2.38, 3.04, 44.98], [2.38, 7.76, 44.65], [0.02, 6.35, 44.65], [2.38, 0.76, 43.39], [0.02, 3.9, 43.39], [3.56, 7.05, 43.39], [1.2, 7.05, 43.39], [0.02, 8.49, 43.39], [2.38, 5.62, 43.4], [0.02, 6.35, 42.14], [2.38, 7.76, 42.14], [2.38, 3.04, 41.8], [0.02, 1.62, 41.8], [2.38, 5.48, 40.55], [0.02, 8.62, 40.54], [3.56, 2.33, 40.55], [1.2, 2.33, 40.55], [0.02, 3.76, 40.54], [2.38, 0.9, 40.55], [0.02, 1.62, 39.29], [2.38, 3.04, 39.29], [2.38, 7.76, 38.95], [0.02, 6.35, 38.95], [2.38, 0.76, 37.7], [0.02, 3.9, 37.7], [3.56, 7.05, 37.7], [1.2, 7.05, 37.7], [0.02, 8.49, 37.69], [2.38, 5.62, 37.7], [0.02, 6.35, 36.44], [2.38, 7.76, 36.44], [2.38, 3.04, 36.04], [0.02, 1.62, 36.05], [2.37, 5.51, 34.89], [0.02, 8.59, 34.9], [3.56, 2.33, 34.8], [1.2, 2.33, 34.8], [0.02, 3.78, 34.8], [2.38, 0.87, 34.82], [0.02, 1.6, 33.51], [2.38, 3.05, 33.5], [2.37, 7.73, 33.14], [0.01, 6.32, 33.19], [2.37, 0.69, 32.22], [4.71, 3.97, 32.19], [3.54, 7.02, 31.89], [1.2, 7.02, 31.89], [0.01, 8.55, 31.89], [2.37, 5.58, 31.89], [0.01, 6.32, 30.59], [2.37, 7.86, 30.41]], "relaxed_positions_A": [[4.72, 0.0, 7.36], [2.36, 2.36, 7.51], [2.36, 9.44, 9.89], [4.72, 2.36, 9.89], [4.72, 9.44, 9.82], [2.36, 2.36, 12.21], [0.0, 0.0, 12.58], [2.36, 2.36, 15.44], [0.0, 0.0, 15.81], [0.0, 2.36, 18.12], [2.36, 0.0, 18.12], [2.36, 2.36, 18.12], [0.0, 0.0, 20.44], [2.36, 2.36, 20.81], [0.0, 0.0, 23.67], [2.36, 2.36, 24.04], [2.36, 0.1, 26.34], [-0.0, 2.29, 26.49], [0.0, 0.02, 25.99], [2.36, 2.38, 28.86], [-0.0, 4.85, 28.88], [4.72, 4.72, 7.36], [2.36, 7.08, 7.51], [2.36, 4.72, 9.89], [4.72, 7.08, 9.89], [4.72, 4.72, 9.82], [2.36, 7.08, 12.21], [0.0, 4.72, 12.58], [2.36, 7.08, 15.44], [0.0, 4.72, 15.81], [0.0, 7.08, 18.12], [2.36, 4.72, 18.12], [2.36, 7.08, 18.12], [0.0, 4.72, 20.44], [2.36, 7.08, 20.81], [0.0, 4.72, 23.67], [2.36, 7.08, 24.04], [2.36, 4.59, 26.29], [0.0, 7.16, 26.18], [-0.0, 4.74, 26.34], [2.36, 7.05, 28.32], [0.0, 8.51, 29.78], [2.36, 2.95, 53.15], [0.0, 1.54, 53.15], [2.38, 5.19, 51.88], [0.0, 8.75, 51.88], [3.54, 2.25, 51.97], [1.18, 2.25, 51.97], [0.0, 3.71, 51.93], [2.36, 0.78, 51.93], [0.0, 1.51, 50.66], [2.36, 2.98, 50.66], [2.37, 7.68, 50.5], [0.01, 6.26, 50.5], [2.37, 0.71, 49.11], [0.02, 3.78, 49.11], [3.55, 6.97, 49.22], [1.19, 6.97, 49.22], [0.01, 8.41, 49.21], [2.37, 5.53, 49.21], [0.01, 6.27, 47.96], [2.38, 7.67, 47.96], [2.37, 2.95, 47.53], [0.01, 1.54, 47.53], [2.37, 5.4, 46.28], [0.01, 8.54, 46.28], [3.55, 2.25, 46.28], [1.19, 2.25, 46.28], [0.01, 3.68, 46.28], [2.37, 0.81, 46.28], [0.01, 1.54, 45.02], [2.37, 2.95, 45.02], [2.37, 7.68, 44.69], [0.01, 6.26, 44.69], [2.37, 0.68, 43.43], [0.01, 3.82, 43.43], [3.55, 6.97, 43.43], [1.19, 6.97, 43.43], [0.01, 8.4, 43.43], [2.37, 5.54, 43.43], [0.01, 6.26, 42.17], [2.37, 7.67, 42.17], [2.37, 2.95, 41.84], [0.01, 1.54, 41.84], [2.37, 5.4, 40.58], [0.01, 8.54, 40.58], [3.55, 2.25, 40.58], [1.19, 2.25, 40.58], [0.01, 3.68, 40.58], [2.37, 0.81, 40.58], [0.01, 1.54, 39.32], [2.37, 2.95, 39.32], [2.37, 7.68, 38.99], [0.01, 6.26, 38.99], [2.37, 0.68, 37.73], [0.01, 3.82, 37.73], [3.55, 6.97, 37.73], [1.19, 6.97, 37.73], [0.01, 8.4, 37.73], [2.37, 5.54, 37.73], [0.01, 6.26, 36.47], [2.37, 7.67, 36.47], [2.37, 2.95, 36.11], [0.01, 1.52, 36.12], [2.37, 5.45, 34.85], [0.01, 8.48, 34.88], [3.55, 2.24, 34.88], [1.19, 2.24, 34.88], [0.01, 3.67, 34.88], [2.37, 0.8, 34.89], [0.01, 1.52, 33.59], [2.37, 2.96, 33.6], [2.37, 7.68, 33.22], [0.01, 6.15, 33.42], [2.37, 0.59, 32.22], [4.74, 3.93, 32.23], [3.56, 6.93, 32.0], [1.18, 6.93, 32.0], [0.01, 8.45, 32.0], [2.37, 5.53, 31.95], [0.01, 6.26, 30.68], [2.36, 8.04, 30.26]], "largest_force_eV_per_A": 0.025}, "notes_on_the_results": {"warnings": ["Alone, the slab of BaNiO₃ has states deep in its gap, as a face that isn't fully reconstructed does. Its bare levels, the dipole and the work may therefore be far from a real surface's, and so may the line-up where the crystals hardly bond.", "In r²SCAN's narrower gaps the two crystals' bands overlap, so charge that passes between them may make the offsets too small.", "The crystals have begun to react or mix, and the values include that. These atoms have lost at least half of their shortest bonds to their own crystal, and are bonded to the other: 1 Ca of Ca₄Bi₂O (from O to O)."]}, "run_times": ["structure search with the learned potential PET-MAD and D3 (122 atoms): 229 s on 16 vCPUs (AMD EPYC).", "r²SCAN+rVV10 potentials and edges of a bulk crystal in our DFT code, 2 runs (7 to 10 atoms): 5 to 9 s each on 16 vCPUs (AMD EPYC, Intel Xeon).", "HSE06 band edges of a bulk crystal in our DFT code, 2 runs (7 to 10 atoms): 7 to 9 s each on 16 vCPUs (AMD EPYC).", "r²SCAN+rVV10 relaxation of a slab in our DFT code, 3 runs (42 to 122 atoms): 35 to 3,115 s each on 16 vCPUs (AMD EPYC, Intel Xeon).", "r²SCAN+rVV10 single point of a slab in our DFT code, 3 runs (42 to 122 atoms): 23 to 190 s each on 16 vCPUs (AMD EPYC)."]}